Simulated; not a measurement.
{"formula": "Eu3GdAl8", "space_group": "R3m", "property": "magnetic ground state among collinear orders", "method": {"name": "r²SCAN", "program": "dft", "known_error": "On compounds whose moments are Eu's in our tests, it told rightly whether a magnet has a net moment or is an antiferromagnet in 40 of 65, gave a net moment to 25 of the 51 antiferromagnets, and gave moments to all 6 that have no magnetic order. Its competing phases and elements may have used any of our builds. Put on one zero, their energies agreed within 0.13 meV per atom in nine of ten, but about one magnetic run in fifty ended in another state."}, "notes": ["The moments are spins alone, and a site's is that within a sphere whose radius is about 0.4 of its atom's shortest bond.", "A label such as Eu1 counts that element's sites, in the structure's order.", "r²SCAN puts Eu's filled 4f levels too high, which narrows the gap of a compound of divalent Eu or closes it, and its volume can be 5% too small.", "r²SCAN can choose the wrong magnetic order in a metal."], "caution": "Some of these results are doubtful; see the notes after them.", "values": {"magnetic_order": "antiferromagnetic", "kind_of_order_is_decided_in_this_method": true, "net_moment_μB_per_formula_unit": 0.0, "site_moments_μB": {"Eu1": [6.87, -6.87], "Eu2": [6.86, -6.86], "Eu3": [6.87, -6.87], "Gd": [7.33, -7.33], "Al1": [0.04, -0.04]}, "list_of_orders": [{"order": "the ground state's order (spins opposed in all of the Eu1–Eu2 pairs at 3.45 Å, none of the Eu2–Eu3 pairs at 3.45 Å, none of the Eu1–Gd pairs at 3.47 Å and none of the Eu3–Gd pairs at 3.49 Å)", "energy_meV_per_magnetic_atom": -8.5}, {"order": "spins opposed in all of the Eu1–Eu2 pairs at 3.45 Å, 1/3 of the Eu2–Eu3 pairs at 3.45 Å, 1/3 of the Eu1–Gd pairs at 3.47 Å and none of the Eu3–Gd pairs at 3.49 Å", "energy_meV_per_magnetic_atom": -6.1}, {"order": "spins opposed in all of the Eu1–Eu2 pairs at 3.45 Å, 1/3 of the Eu2–Eu3 pairs at 3.45 Å, 1/3 of the Eu1–Gd pairs at 3.47 Å and all of the Eu3–Gd pairs at 3.49 Å", "energy_meV_per_magnetic_atom": -5.2}, {"order": "parallel spins", "energy_meV_per_magnetic_atom": 0}, {"order": "Eu opposed to Gd (spins opposed in none of the Eu1–Eu2 pairs at 3.45 Å, none of the Eu2–Eu3 pairs at 3.45 Å, all of the Eu1–Gd pairs at 3.47 Å and all of the Eu3–Gd pairs at 3.49 Å)", "energy_meV_per_magnetic_atom": 10.7}]}, "structure": {"cell": {"a": 5.662, "c": 27.63}, "sites": [["Eu", "3a", 0, 0, 0], ["Eu", "3a", 0, 0, 0.124], ["Eu", "3a", 0, 0, 0.4982], ["Gd", "3a", 0, 0, 0.6237], ["Al", "3a", 0, 0, 0.3116], ["Al", "3a", 0, 0, 0.8112], ["Al", "9b", 0.1661, 0.8339, 0.896], ["Al", "9b", 0.1674, 0.8326, 0.3936]], "relaxed_in": "r²SCAN", "starting_structure": "a guess, made by putting other elements into another crystal's structure, and relaxing or resizing it with learned potentials"}, "ground_state": {"method": "r²SCAN", "program": "dft", "energy_above_hull_meV_per_atom": 6}, "notes_on_the_results": {"notes": ["By their coarse meshes of k-points, the list's energies can be several meV off.", "Spins are opposed in all of the Eu1–Eu2 pairs at 3.43 Å and in none of the Eu2–Eu3 pairs at 3.46 Å.", "This is the lowest state found from 32 collinear starts. The list's distances and energies, per Eu or Gd atom, are from rougher runs with fewer k-points, on the structure relaxed from parallel spins. With the two compared states relaxed and with the full k-points, this state lies 8.8 meV per Eu or Gd atom below parallel spins. The list leaves out further states, from −4.3 up."]}}